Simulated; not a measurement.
{"formula": "RaP3", "space_group": "C2/m", "property": "band gap", "method": {"name": "HSE06, without phonons or spin–orbit coupling, but for the values that name the coupling", "program": "dft", "known_error": "In our tests on 150 semiconductors to which it gave 1 to 4 eV, HSE06 missed the measured gap by 0.3 eV on average, and was up to about 1 eV too narrow in ionic ones."}, "notes": ["HSE06's band edges were sought on its k-mesh, at points where the ground state's bands lie at or near their edges, and where its own levels pointed to a narrower gap. So a place that symmetry doesn't fix is usually taken from those bands, and is only rough.", "The change that spin–orbit coupling makes to the gap is from HSE06 made self-consistent with it.", "Coordinates of k are in the reciprocal axes of the conventional cell.", "The remaining notes are on the crystal's structure and ground state.", "Nearly all the compounds of Ra from which the hull is built are copies of like elements' compounds, so a missing competing phase is likelier than usual."], "values": {"band_gap_eV": 1.27, "gap_type": "indirect", "valence_top_at": "near k = (0.51, 0, −0.55)", "conduction_bottom_at": "near k = (0.24, 0, −0.05)", "least_direct_gap_eV": 1.36, "least_direct_gap_at": "Γ", "band_gap_with_spin_orbit_eV": 1.27, "least_direct_gap_with_spin_orbit_eV": 1.36}, "structure": {"cell": {"a": 11.943, "b": 7.742, "c": 4.873, "beta": 112.39}, "sites": [["Ra", "4i", 0.1735, 0, 0.31], ["P", "4i", 0.4114, 0, 0.0271], ["P", "8j", 0.0807, 0.2694, 0.7067]], "relaxed_in": "r²SCAN+rVV10", "starting_structure": "a guess, made by putting other elements into another crystal's structure, with its cell estimated from like compounds, by learned potentials and a fit to DFT's volumes"}, "ground_state": {"method": "r²SCAN+rVV10", "program": "dft", "energy_above_hull_meV_per_atom": 0, "band_gap_eV": 0.85, "band_gap_with_spin_orbit_eV": 0.86, "magnetic_order": "none"}, "run_times": {"this_property": ["HSE06 single point with band energies, 2 runs (8 atoms): 11 s (30 k-points, bands at 2 k-points) and 16 s (75 k-points, bands at 8 k-points) on 16 vCPUs (AMD EPYC).", "HSE06+SOC single point with band energies (8 atoms, 30 k-points, bands at 2 k-points): 3.7 min on 32 vCPUs (AMD EPYC).", "Together these used 2.1 vCPU-hours."]}}